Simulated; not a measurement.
{"series": "Thermal ALD on W(110) with SiH(CH3)3", "what_changes": "the metal's precursor", "about": "These values are gathered from the members' own records, and the series may have further members that aren't given here. A pair of members is compared in the methods that have both. The methods disagree on it if two put it in opposite orders, each by more than any stated margin, and it's otherwise too close to tell if one is within that margin. Signs are counted likewise. A percentage is null where the mean size is within the margin. Agreement between methods doesn't show that they're right.", "quantities": [{"quantity": "the lowest temperature at which the film grows, limited or not, in K", "methods_and_checks": ["Our own mean-field simulations of thermal ALD on one face of the film, every 25 °C from 50 to 650 °C, with rate constants from plane-wave DFT: rev-vdW-DF2's structures and vibrations, and each functional's single points. Doses are 10 Pa of the precursor for 2 s and 100 Pa of each co-reactant for 10 s. optB88-vdW is close kin to rev-vdW-DF2, and RPBE has no dispersion, which can give a molecule a false barrier to landing. The model has only the film's own surface and buries free carbon only where a quantity says so, so it can miss the decomposition that ends a real window. It assumes that by-products never return, so that an uphill cycle can run, that a dose of Si or B limits itself, and that just one layer of a compound film can react in a cycle, and mixes freely. It also assumes that H and a co-reactant's own species don't crowd the precursor's, though in DFT's layers they do. Many windows rest on that, so a note gives rev-vdW-DF2's value with shared crowding where it differs. Each cycle has its own list of steps, whose choice can change a carbon-bearing precursor's growth hundreds of times, and decide whether there is any. A full layer can jam, since a step's products need their whole size in it, which can give a false lack of growth. Growth can be very sensitive to those sizes: making one residue 7% smaller cut one cycle's a hundredfold, and giving fragments that differ only in H their own sizes, in place of one, moved some onsets by over 200 K, in several functionals alike. Growth counts as the film's where it's near its composition, the precursor doesn't go on depositing with its residues, and no one foreign solid stays favoured, with over one atom a nm² of its foreign elements on the face, through all the doses (in unlimited growth, the precursor's) of the last cycle, or of most of the last ones where they swing. One usually is after some dose, so a real film may be impure. Growth doesn't count as self-limited where a longer dose of the precursor, or of a co-reactant with Al or Zn, was found to raise the deposit steeply, to several layers. All four functionals put every checked deposition from a halide, a carbonyl or RuO4 too far uphill, by about half of its enthalpy's mean size, so a lack of growth, or etching, may be false even where they agree. This model missed our pass mark against published processes (70% of each outcome right, and temperatures within 50 K, better than guessing their median and 75% in order). So did an earlier version, whose cases guided its changes. It ran at its own doses, on flat faces, and is fitted to no case, but wasn't built blind to any. Growth counted, self-limited or not, at any temperature that the paper tried, unless one foreign solid stayed favoured. The figures are rev-vdW-DF2's. Its new cases are too few for a pass. Of 6 processes that grew the metal, it grew it in 3, but all of those are just old cases with one more dose. In 6 that grew an oxide or a nitride, it grew no metal, but nothing else either. For 7 precursors, its temperatures of decomposition were a mean 219 K from the published ones (42% of the absolute temperature; +162 K with its sign), or 120 K (23%; +40 K) if their carbon can become graphite, against 85 K for guessing their median. Many of the published ones are only upper bounds, and one is disputed. On the old cases, which are no test of the changes, it grew the metal in 19 of the 24 that did (RPBE in 4, and rev-vdW-DF2 in 2 if every adsorbate crowds every other), and wrongly in 3 of the 11 that didn't. It was off by 78 K (16%; +58 K) in 18 lowest reported temperatures of growth, against 47 K for guessing, and by 267 K (50%; +255 K) in 8 of decomposition, or 126 K (24%; +37 K) with graphite, against 86 K. Temperatures outside 50 to 650 °C count as those ends, and without graphite 9 of the 15 precursors didn't decompose below 650 °C. Most of the processes that grew the metal burn the ligands of Ru, Rh or Ir, and none confirms the model's growth from a chloride, or of a silicide or an aluminide. The model also missed our pass mark on published processes for Co, Cu, Ni, Pt, W and four nitrides, with no silicide or aluminide among them. They were listed beforehand, but the model was then changed after runs on closely related cycles, and a few weren't calculated. In rev-vdW-DF2 it grew the metal in 13 of 15 that did (7 if every adsorbate crowds every other, and 4 in RPBE), though two of those were only a Cu precursor's own decomposition. The count stayed at 13 until more of nitrogen's steps were added, which made it 14, but that came after these results had been seen, so the gain is no test. It grew the metal in just 2 of 12 more that had been set aside as poorer tests. It grew a conducting nitride in 2 of 10 that did, and only from 450 °C. Of 28 that gave an oxide, another nitride or nothing, it wrongly grew the conductor in 11 (4 with that crowding), and nothing in 14. With O₂ or O₃ as the only co-reactant, all 12 processes of Co, Cu, Ni and W really gave oxides, but it gave the metal in 7. It was off by a mean 122 K (23% of the absolute temperature; +89 K with its sign) in 11 lowest reported temperatures of growth, most of all on the nitrides, against 79 K for guessing their median. In 11 temperatures of decomposition, many only bounds and none on Cu or Ni, it was off by 264 K (51%; +264 K), or 135 K (26%; +84 K) with graphite, against 66 K. Those figures count as 650 °C the 2 that didn't grow below that, and the 7 that didn't decompose (1 with graphite)."], "members": [{"member": "W((CH3)3CN)2(N(CH3)2)2", "note": "None up to 923 K in rev-vdW-DF2, r²SCAN+rVV10, optB88-vdW and RPBE. The precursor's carbon has no sink in the model's main runs, so any that stays shuts the face, and limits the growth by assumption. A lack of deposition by the precursor alone, or a window's upper end, is therefore no sign that it's stable. In the other limit, if its carbon can also become graphite with no barrier, which may be too easy, the precursor alone first goes on depositing at 450 °C in rev-vdW-DF2. Only bare C atoms and chains become graphite, so any other fragments can jam the face, and delay that by over 100 K."}, {"member": "WBr5", "note": "None up to 923 K in rev-vdW-DF2, r²SCAN+rVV10, optB88-vdW and RPBE. With shared crowding, 723 K. WBr4 (which is assumed to be as volatile as WCl4) leaves as fast as its vapour pressure in the model allows at 150 °C in rev-vdW-DF2; 200 °C in optB88-vdW. That rate is an upper bound, and the pressure can be several powers of ten off, so any etching, onset or end of growth there is unsure."}, {"member": "WCl5", "note": "None up to 923 K in rev-vdW-DF2, r²SCAN+rVV10, optB88-vdW and RPBE. WCl4 leaves as fast as its vapour pressure in the model allows at 125 °C in rev-vdW-DF2; 75 °C in r²SCAN+rVV10; 150 °C in optB88-vdW. That rate is an upper bound, and the pressure can be several powers of ten off, so any etching, onset or end of growth there is unsure."}, {"member": "WCl6", "note": "None up to 923 K in rev-vdW-DF2, r²SCAN+rVV10, optB88-vdW and RPBE. WCl5 leaves as fast as its vapour pressure in the model allows at 50 °C in optB88-vdW. That rate is an upper bound, and the pressure can be several powers of ten off, so any etching, onset or end of growth there is unsure."}, {"member": "WF6", "note": "None up to 923 K in rev-vdW-DF2, r²SCAN+rVV10, optB88-vdW and RPBE."}, {"member": "WO2Cl2", "note": "None up to 923 K in rev-vdW-DF2, r²SCAN+rVV10 and RPBE. The cycles already deposit from 823 K in r²SCAN+rVV10 (solid SiO2), and only the favouring of that solid keeps this from counting. How much of it would form wasn't calculated. SiO or WO2Cl leaves as fast as its vapour pressure in the model allows at 575 to 625 °C in r²SCAN+rVV10; 575 to 650 °C in optB88-vdW. That rate is an upper bound, and the pressure can be several powers of ten off, so any etching, onset or end of growth there is unsure. In rev-vdW-DF2 WO2Cl2's dose is over 10,000 times its vapour pressure at 50 °C, so it would probably just condense there. The model doesn't let it, so any growth there may be false. Near or below the simulated amounts of O*, DFT's layers rebuild the face or react, so their saturation is unsure, and a real face may go on reacting.", "optB88-vdW": 848.0}, {"member": "WOCl4", "note": "None up to 923 K in rev-vdW-DF2, optB88-vdW and RPBE. WCl4 leaves as fast as its vapour pressure in the model allows at 75 °C in r²SCAN+rVV10. That rate is an upper bound, and the pressure can be several powers of ten off, so any etching, onset or end of growth there is unsure.", "r²SCAN+rVV10": 898.0}, {"member": "WOF4", "note": "None up to 923 K in rev-vdW-DF2, r²SCAN+rVV10, optB88-vdW and RPBE. With shared crowding, 898 K. The cycles already deposit from 723 K in r²SCAN+rVV10 (solid WC), and only the favouring of that solid keeps this from counting. How much of it would form wasn't calculated. WO2F2 leaves as fast as its vapour pressure in the model allows at 200 to 250 °C in r²SCAN+rVV10; 175 to 200 °C in optB88-vdW. That rate is an upper bound, and the pressure can be several powers of ten off, so any etching, onset or end of growth there is unsure. Near or below the simulated amounts of O*, DFT's layers rebuild the face or react, so their saturation is unsure, and a real face may go on reacting."}]}, {"quantity": "the width of the film's window of self-limited growth up to 400 °C, in K (25 for each temperature in it)", "methods_and_checks": ["Our own mean-field simulations of thermal ALD on one face of the film, every 25 °C from 50 to 650 °C, with rate constants from plane-wave DFT: rev-vdW-DF2's structures and vibrations, and each functional's single points. Doses are 10 Pa of the precursor for 2 s and 100 Pa of each co-reactant for 10 s. optB88-vdW is close kin to rev-vdW-DF2, and RPBE has no dispersion, which can give a molecule a false barrier to landing. The model has only the film's own surface and buries free carbon only where a quantity says so, so it can miss the decomposition that ends a real window. It assumes that by-products never return, so that an uphill cycle can run, that a dose of Si or B limits itself, and that just one layer of a compound film can react in a cycle, and mixes freely. It also assumes that H and a co-reactant's own species don't crowd the precursor's, though in DFT's layers they do. Many windows rest on that, so a note gives rev-vdW-DF2's value with shared crowding where it differs. Each cycle has its own list of steps, whose choice can change a carbon-bearing precursor's growth hundreds of times, and decide whether there is any. A full layer can jam, since a step's products need their whole size in it, which can give a false lack of growth. Growth can be very sensitive to those sizes: making one residue 7% smaller cut one cycle's a hundredfold, and giving fragments that differ only in H their own sizes, in place of one, moved some onsets by over 200 K, in several functionals alike. Growth counts as the film's where it's near its composition, the precursor doesn't go on depositing with its residues, and no one foreign solid stays favoured, with over one atom a nm² of its foreign elements on the face, through all the doses (in unlimited growth, the precursor's) of the last cycle, or of most of the last ones where they swing. One usually is after some dose, so a real film may be impure. Growth doesn't count as self-limited where a longer dose of the precursor, or of a co-reactant with Al or Zn, was found to raise the deposit steeply, to several layers. All four functionals put every checked deposition from a halide, a carbonyl or RuO4 too far uphill, by about half of its enthalpy's mean size, so a lack of growth, or etching, may be false even where they agree. This model missed our pass mark against published processes (70% of each outcome right, and temperatures within 50 K, better than guessing their median and 75% in order). So did an earlier version, whose cases guided its changes. It ran at its own doses, on flat faces, and is fitted to no case, but wasn't built blind to any. Growth counted, self-limited or not, at any temperature that the paper tried, unless one foreign solid stayed favoured. The figures are rev-vdW-DF2's. Its new cases are too few for a pass. Of 6 processes that grew the metal, it grew it in 3, but all of those are just old cases with one more dose. In 6 that grew an oxide or a nitride, it grew no metal, but nothing else either. For 7 precursors, its temperatures of decomposition were a mean 219 K from the published ones (42% of the absolute temperature; +162 K with its sign), or 120 K (23%; +40 K) if their carbon can become graphite, against 85 K for guessing their median. Many of the published ones are only upper bounds, and one is disputed. On the old cases, which are no test of the changes, it grew the metal in 19 of the 24 that did (RPBE in 4, and rev-vdW-DF2 in 2 if every adsorbate crowds every other), and wrongly in 3 of the 11 that didn't. It was off by 78 K (16%; +58 K) in 18 lowest reported temperatures of growth, against 47 K for guessing, and by 267 K (50%; +255 K) in 8 of decomposition, or 126 K (24%; +37 K) with graphite, against 86 K. Temperatures outside 50 to 650 °C count as those ends, and without graphite 9 of the 15 precursors didn't decompose below 650 °C. Most of the processes that grew the metal burn the ligands of Ru, Rh or Ir, and none confirms the model's growth from a chloride, or of a silicide or an aluminide. The model also missed our pass mark on published processes for Co, Cu, Ni, Pt, W and four nitrides, with no silicide or aluminide among them. They were listed beforehand, but the model was then changed after runs on closely related cycles, and a few weren't calculated. In rev-vdW-DF2 it grew the metal in 13 of 15 that did (7 if every adsorbate crowds every other, and 4 in RPBE), though two of those were only a Cu precursor's own decomposition. The count stayed at 13 until more of nitrogen's steps were added, which made it 14, but that came after these results had been seen, so the gain is no test. It grew the metal in just 2 of 12 more that had been set aside as poorer tests. It grew a conducting nitride in 2 of 10 that did, and only from 450 °C. Of 28 that gave an oxide, another nitride or nothing, it wrongly grew the conductor in 11 (4 with that crowding), and nothing in 14. With O₂ or O₃ as the only co-reactant, all 12 processes of Co, Cu, Ni and W really gave oxides, but it gave the metal in 7. It was off by a mean 122 K (23% of the absolute temperature; +89 K with its sign) in 11 lowest reported temperatures of growth, most of all on the nitrides, against 79 K for guessing their median. In 11 temperatures of decomposition, many only bounds and none on Cu or Ni, it was off by 264 K (51%; +264 K), or 135 K (26%; +84 K) with graphite, against 66 K. Those figures count as 650 °C the 2 that didn't grow below that, and the 7 that didn't decompose (1 with graphite)."], "members": [{"member": "W((CH3)3CN)2(N(CH3)2)2", "note": "The precursor's carbon has no sink in the model's main runs, so any that stays shuts the face, and limits the growth by assumption. A lack of deposition by the precursor alone, or a window's upper end, is therefore no sign that it's stable. In the other limit, if its carbon can also become graphite with no barrier, which may be too easy, the precursor alone first goes on depositing at 450 °C in rev-vdW-DF2. Only bare C atoms and chains become graphite, so any other fragments can jam the face, and delay that by over 100 K.", "rev-vdW-DF2": 0.0, "r²SCAN+rVV10": 0.0, "optB88-vdW": 0.0, "RPBE": 0.0}, {"member": "WBr5", "note": "WBr4 (which is assumed to be as volatile as WCl4) leaves as fast as its vapour pressure in the model allows at 150 °C in rev-vdW-DF2; 200 °C in optB88-vdW. That rate is an upper bound, and the pressure can be several powers of ten off, so any etching, onset or end of growth there is unsure.", "rev-vdW-DF2": 0.0, "r²SCAN+rVV10": 0.0, "optB88-vdW": 0.0, "RPBE": 0.0}, {"member": "WCl5", "note": "WCl4 leaves as fast as its vapour pressure in the model allows at 125 °C in rev-vdW-DF2; 75 °C in r²SCAN+rVV10; 150 °C in optB88-vdW. That rate is an upper bound, and the pressure can be several powers of ten off, so any etching, onset or end of growth there is unsure.", "rev-vdW-DF2": 0.0, "r²SCAN+rVV10": 0.0, "optB88-vdW": 0.0, "RPBE": 0.0}, {"member": "WCl6", "note": "WCl5 leaves as fast as its vapour pressure in the model allows at 50 °C in optB88-vdW. That rate is an upper bound, and the pressure can be several powers of ten off, so any etching, onset or end of growth there is unsure.", "rev-vdW-DF2": 0.0, "r²SCAN+rVV10": 0.0, "optB88-vdW": 0.0, "RPBE": 0.0}, {"member": "WF6", "rev-vdW-DF2": 0.0, "r²SCAN+rVV10": 0.0, "optB88-vdW": 0.0, "RPBE": 0.0}, {"member": "WO2Cl2", "note": "SiO or WO2Cl leaves as fast as its vapour pressure in the model allows at 575 to 625 °C in r²SCAN+rVV10; 575 to 650 °C in optB88-vdW. That rate is an upper bound, and the pressure can be several powers of ten off, so any etching, onset or end of growth there is unsure. In rev-vdW-DF2 WO2Cl2's dose is over 10,000 times its vapour pressure at 50 °C, so it would probably just condense there. The model doesn't let it, so any growth there may be false. Near or below the simulated amounts of O*, DFT's layers rebuild the face or react, so their saturation is unsure, and a real face may go on reacting.", "rev-vdW-DF2": 0.0, "r²SCAN+rVV10": 0.0, "optB88-vdW": 0.0, "RPBE": 0.0}, {"member": "WOCl4", "note": "WCl4 leaves as fast as its vapour pressure in the model allows at 75 °C in r²SCAN+rVV10. That rate is an upper bound, and the pressure can be several powers of ten off, so any etching, onset or end of growth there is unsure.", "rev-vdW-DF2": 0.0, "r²SCAN+rVV10": 0.0, "optB88-vdW": 0.0, "RPBE": 0.0}, {"member": "WOF4", "note": "WO2F2 leaves as fast as its vapour pressure in the model allows at 200 to 250 °C in r²SCAN+rVV10; 175 to 200 °C in optB88-vdW. That rate is an upper bound, and the pressure can be several powers of ten off, so any etching, onset or end of growth there is unsure. Near or below the simulated amounts of O*, DFT's layers rebuild the face or react, so their saturation is unsure, and a real face may go on reacting.", "rev-vdW-DF2": 0.0, "r²SCAN+rVV10": 0.0, "optB88-vdW": 0.0, "RPBE": 0.0}], "agreement": {"margin": 25.0, "all methods but RPBE": {"on_each_member's_sign": {"agree": 0, "disagree": 0, "too_close_to_tell": 8}, "on_each_pair's_order": {"agree": 0, "disagree": 0, "too_close_to_tell": 28}}, "all methods": {"on_each_member's_sign": {"agree": 0, "disagree": 0, "too_close_to_tell": 8}, "on_each_pair's_order": {"agree": 0, "disagree": 0, "too_close_to_tell": 28}}, "r²SCAN+rVV10 against rev-vdW-DF2": {"on_each_member's_sign": {"agree": 0, "disagree": 0, "too_close_to_tell": 8}, "on_each_pair's_order": {"agree": 0, "disagree": 0, "too_close_to_tell": 28}, "mean_difference": 0.0, "mean_absolute_difference_as_percent_of_the_mean_size": null, "mean_absolute_difference_in_changes_between_members_as_percent_of_their_mean_size": null}, "optB88-vdW against rev-vdW-DF2": {"on_each_member's_sign": {"agree": 0, "disagree": 0, "too_close_to_tell": 8}, "on_each_pair's_order": {"agree": 0, "disagree": 0, "too_close_to_tell": 28}, "mean_difference": 0.0, "mean_absolute_difference_as_percent_of_the_mean_size": null, "mean_absolute_difference_in_changes_between_members_as_percent_of_their_mean_size": null}, "RPBE against rev-vdW-DF2": {"on_each_member's_sign": {"agree": 0, "disagree": 0, "too_close_to_tell": 8}, "on_each_pair's_order": {"agree": 0, "disagree": 0, "too_close_to_tell": 28}, "mean_difference": 0.0, "mean_absolute_difference_as_percent_of_the_mean_size": null, "mean_absolute_difference_in_changes_between_members_as_percent_of_their_mean_size": null}}}]}